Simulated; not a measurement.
{"property": "local vibrational modes of a defect", "host": "bixbyite Sc₂O₃", "formula": "Sc2O3", "defect": "N on a site of O paired with a vacancy of O", "symbol": "N_O–v_O", "charge": "-1", "space_group_of_the_host": "Ia-3", "series": ["Local modes of N on a site of O paired with another defect, in bixbyite Sc₂O₃", "Local modes of N_O–v_O in bixbyite Sc₂O₃, by charge", "Local modes of N_O–v_O(-1) across hosts"], "method": "Every value is calculated by DFT, and not measured, in the plane-wave PAW program VASP 6.6.1, and is in the meta-GGA r²SCAN unless it's under another method's name. The cell has 80 sites, on the lattice of r²SCAN in our DFT code, with one mean-value k-point, a cutoff of 500 eV and the PAW files N_GW_new, O_GW_new and Sc_sv_GW. Its charge has a uniform background, and its forces no correction for that. Each run began with a rough one in PBEsol, from neutral atoms, whose mismatch in charge can set off a BRMIX warning there. The form and spin that it starts from were the lowest at this charge in HSE06, in a search of many sites, shapes and spins in our DFT code, on an earlier build, in which this charge is stable for some Fermi levels. That leaves out states whose carrier spreads into the host's bands. Such a search misses a lower form in about 4% of cases. r²SCAN relaxed that start, and moved the light atom (N#1) by ±0.02 Å along three axes. The other force constants began as the perfect supercell's in r²SCAN, with guessed springs for new bonds. Those that a local mode needs were then calculated, by further moves along it, until at least 95% of it lay along calculated moves. That analysis is by our own code. To compare methods, the screened hybrid HSE06 and the GGAs PBEsol and RPBE were each set to relax the defect in that cell, and to move it there along the highest of those modes, up to three (only the highest of a degenerate set), allowing for a small change in their shape. All keep that one lattice. Each method's own would change its values. There is no dispersion term, spin–orbit coupling, temperature or zero-point expansion of the lattice.", "lab_check": "For modes of heavier atoms, r²SCAN passed a check against 45 measured lines in semiconductors, with none in an oxide. It found no mode for one. Its harmonic values of the rest were 2.0% off on average and 9% at worst, and its changes between defects in one host were 8% off, with the right sign in 269 of the 270 that were over 3%. HSE06 was about 2% off, and PBEsol and RPBE 3 to 4% too low. Over both H and heavier atoms, 45 isotope shifts were 4.6% off. Most of the measured lines were read in abstracts, reviews and tables, and no mode in a gap of the host's bands was among them.", "known_error": "In 95 defects in oxides, nitrides and other crystals with wide gaps, a cell of about twice this size changed local modes by 0.5% on average and 2.6% at most, but for one that relaxed otherwise. A 2×2×2 k-mesh changed those of about 120 defects by 0.2% on average and 3% at most. Harder PAW files at 950 eV changed 115 defects' modes by 0.5% on average and 7% at most. Moving every atom changed three defects' by at most 0.2%. A mode near a band's edge can count as local in one cell and not in another, and one can be missed if it's weakly localised, above all in a gap, or if it lies mostly on a displaced neighbour. Under 1,000 cm⁻¹ HSE06's values, which come from its forces, are now and then rough. ", "definitions": "A local mode here lies outside the perfect crystal's phonon bands (over 1% above their top, or in a gap and 2.5% clear of them), and has at least 30% of its kinetic energy on the light atoms and their neighbours. The defect's other atoms may have modes of their own, which are given apart, and only where they were calculated and lie over 2% above the bands. The point group is that of the atoms within about 3 Å of the defect, to 0.05 Å. Modes that it makes degenerate are given as one, at their mean, since the cell's shape and its k-points can split them, and can lower the point group too. Wavenumbers are harmonic unless they're called anharmonic, and are for each element's commonest isotope. Whether a mode shows in infrared absorption or Raman scattering isn't calculated. A light atom's force constants and own wavenumbers are with every other atom held, along its three principal axes, and aren't lines of a spectrum. Its quartiles are those of the wavenumbers among which its kinetic energy along that axis is shared once all atoms move. Inside the host's bands these are rough, since they rest mostly on the perfect crystal's force constants, and are no sharp lines. A small v is a vacancy.", "structure_in_r²SCAN": {"shape": "One N lies on a 4-fold site of O, with 4 Sc at 2.05 to 2.09 Å. A 4-fold site of O is empty, 2.65 Å from the N.", "point_group": "C1", "atoms_Å": {"N#1": "0.000 0.000 0.000", "Sc#2": "0.976 1.023 -1.486", "Sc#3": "-1.408 0.740 1.302", "Sc#4": "0.970 -1.346 1.249", "Sc#5": "-1.073 -1.375 -1.154"}, "largest_force_left_eV/Å": 0.005}, "electrons_in_r²SCAN": {"net_spin_μB": 0, "least_gap_within_one_spin_at_the_k_point_eV": 1.33, "energies_of_other_net_spins_above_it_unrelaxed_eV": {"2 μB": 0.88}}, "top_of_the_host's_phonon_bands_in_r²SCAN": "703 cm⁻¹, from the force constants of a perfect cell of 160 sites. Those lack the long-range field of the longest longitudinal optical waves, which may lie higher, or in a gap. Without that field a gap among the optical bands can also close, and a mode in it then isn't listed.", "local_modes": [{"r²SCAN_wavenumber_cm⁻¹": 720, "degeneracy": 1, "lies": "2% above the host's phonon bands, but so near them that the longest longitudinal optical waves, which the cell lacks, may reach it", "shares_of_its_kinetic_energy": {"N#1": 0.55, "Sc#2": 0.03}, "moves_for_a_longest_of_1": {"N#1": "-0.29 -0.37 0.88", "Sc#2": "0.04 0.05 -0.11", "Sc#3": "0.03 0.00 -0.06", "Sc#4": "-0.01 0.03 -0.05"}, "changes_of_bonds_with_those_moves": {"N#1–Sc#2": 1.09, "N#1–Sc#3": -0.68, "N#1–Sc#4": -0.69}, "direction_of_N#1's_move": "27° from a ⟨111⟩ direction", "isotopes_in_r²SCAN": [{"change": "¹⁵N in place of ¹⁴N at N#1", "no_value": "It then mixes with other modes, or no longer counts as local."}], "by_method_cm⁻¹": {"r²SCAN": 720, "HSE06": 725, "PBEsol": 694, "RPBE": 712}, "methods'_range_as_%_of_their_mean": 4.3}], "light_atoms_in_r²SCAN": [{"atom": "N#1", "neighbours_Å": {"Sc#2": 2.051, "Sc#3": 2.055, "Sc#4": 2.077, "Sc#5": 2.092}, "principal_axes": [{"axis": "0.30 0.32 -0.90", "force_constant_eV/Å²": 21.2, "own_wavenumber_cm⁻¹": 642, "quartiles_cm⁻¹": [540, 720, 720]}, {"axis": "0.10 -0.95 -0.31", "force_constant_eV/Å²": 14.4, "own_wavenumber_cm⁻¹": 529, "quartiles_cm⁻¹": [470, 520, 620]}, {"axis": "0.95 0.00 0.32", "force_constant_eV/Å²": 12.0, "own_wavenumber_cm⁻¹": 482, "quartiles_cm⁻¹": [410, 470, 570]}]}], "bonds_by_method_Å": {"mean from N#1 to Sc#2, Sc#3, Sc#4 and Sc#5": {"r²SCAN": 2.069, "HSE06": 2.066, "PBEsol": 2.069, "RPBE": 2.066}}, "host_crystal": {"primitive_cell_Å": ["4.9169 4.9169 4.9169", "4.9169 -4.9169 -4.9169", "-4.9169 4.9169 -4.9169"], "supercell_matrices": {"80 sites": [[1, 0, 1], [0, 1, 1], [-1, -1, 0]]}}, "run_times": ["r²SCAN relaxation, force constants and local modes, in VASP, in the small cell (79 atoms): 1,767 s on 16 vCPUs (Intel Xeon).", "HSE06 relaxation and displacements, in VASP, in the small cell (79 atoms): 2,249 s on 32 vCPUs (AMD EPYC).", "PBEsol relaxation and displacements, in VASP, in the small cell (79 atoms): 420 s on 16 vCPUs (Intel Xeon).", "RPBE relaxation and displacements, in VASP, in the small cell (79 atoms): 414 s on 16 vCPUs (AMD EPYC).", "r²SCAN single point at another spin, in VASP, in the small cell (79 atoms): 306 s on 16 vCPUs (Intel Xeon)."]}